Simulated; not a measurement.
{"property": "segregation of a dopant, solute or vacancy to a planar fault", "host": "AlP", "host_structure": "zinc-blende", "fault": "intrinsic stacking fault on (1 1 1)", "guest": "Sb on a site of P, neutral", "series": ["Guests on sites of P at the intrinsic stacking fault on (1 1 1) in zinc-blende AlP"], "definition": "A segregation energy is that of the cell with the guest at a site, less that with it at the reference, 12.2 Å from the fault's middle. A negative one means that the fault binds the guest. The record is for this charge alone, which needn't be the stable one.", "method": "r²SCAN in VASP 6.6.1, with plane waves and PAW, in a fixed periodic cell of 192 sites, in which the faults lie 25 Å apart and the guest 13.4 Å from its images. The learned potential PET-MAD, which knows no charge, relaxed 24 starts, with the guest or its neighbours pushed off each site. r²SCAN relaxed every atom, from each ideal site, shaken and without symmetry. It took the PAW files P, Al and Sb_GW, and our own optimiser moved the atoms. Any Bader charges are critic2's, on VASP's grid, and any moments are within the PAW spheres. The plane waves had a cutoff of 350 eV, with Gaussian smearing of 0.01 eV, and energies are taken to zero width. The k-mesh was 2×2×1, shifted off Γ. Each final structure was run with and without spin, unless it had closed shells and a gap of over 0.4 eV, and the lower state kept. HSE06 and PBEsol repeated the main sites as single points on r²SCAN's structures, at 350 and 350 eV. The structures were scaled by 1.000 for PBEsol, which brings the pure host to that functional's own volume. HSE06 began from r²SCAN's spin, at the one k-point (¼, ¼, ¼) and with a coarser grid for the orbitals, and its energies add r²SCAN's change from those to its own mesh and grid. There is no spin–orbit coupling, and no vibration or temperature. Neighbours are listed out to 2.89 Å, or to 1.22 times the nearest one's distance if that is more. The clean fault's and the perfect crystal's values are from smaller cells, with their own meshes and cutoffs.", "known_errors": "No segregation energy has been checked against a measurement. Wider or longer cells moved ten guests' energies by 0.003 eV (3%) on average, and at most by 0.019. A search with about three times the starts, and harder shakes, changed one of 32 cases drawn at random by over 0.01 eV: an interstitial H, by 0.08. None of those guests had a lone pair. Any checks and tests that are quoted were made in another program, our DFT code, on like cells. On 33 cases in semiconductors, the two programs' segregation energies differed on average by 0.005 eV (2%) in r²SCAN and 0.004 (2%) in HSE06, and at most by 0.04 of 1.5 eV.", "segregation_energy_on_the_site_nearest_the_fault's_middle_eV": {"r2SCAN": -0.023, "HSE06": -0.018, "PBEsol": -0.02}, "agreement": "The methods agree on the sign. They span 0.005, or 25% of their mean size.", "sites": [{"height_ang": -0.4, "segregation_energy_eV": {"r2SCAN": -0.023, "HSE06": -0.018, "PBEsol": -0.02}, "r2SCAN": {"without_the_guest": {"stacking": "hexagonal", "neighbours_ang": "3 Al at 2.371, 1 Al at 2.377"}, "neighbours_ang": "3 Al at 2.579, 1 Al at 2.584", "move_off_the_site_ang": 0.01, "bader_charge_e": -1.8, "gap_on_a_mesh_that_misses_the_band_edges_eV": 2.11}}, {"height_ang": 2.77, "segregation_energy_eV": {"r2SCAN": -0.016, "HSE06": -0.013, "PBEsol": -0.014}, "r2SCAN": {"without_the_guest": {"stacking": "hexagonal", "neighbours_ang": "3 Al at 2.369, 1 Al at 2.377"}, "neighbours_ang": "3 Al at 2.575, 1 Al at 2.587", "move_off_the_site_ang": 0.0, "bader_charge_e": -1.8, "gap_on_a_mesh_that_misses_the_band_edges_eV": 2.12}}, {"height_ang": -3.57, "segregation_energy_eV": {"r2SCAN": -0.01}, "r2SCAN": {"without_the_guest": {"stacking": "cubic", "neighbours_ang": "4 Al at 2.371"}, "neighbours_ang": "4 Al at 2.578", "move_off_the_site_ang": 0.01, "bader_charge_e": -1.9, "gap_on_a_mesh_that_misses_the_band_edges_eV": 2.13}}, {"height_ang": 5.93, "segregation_energy_eV": {"r2SCAN": -0.003}, "r2SCAN": {"without_the_guest": {"stacking": "cubic", "neighbours_ang": "4 Al at 2.369"}, "neighbours_ang": "3 Al at 2.574, 1 Al at 2.580", "move_off_the_site_ang": 0.0, "bader_charge_e": -1.8, "gap_on_a_mesh_that_misses_the_band_edges_eV": 2.13}}, {"height_ang": -9.89, "segregation_energy_eV": {"r2SCAN": 0.0}, "r2SCAN": {"without_the_guest": {"stacking": "cubic", "neighbours_ang": "4 Al at 2.369"}, "neighbours_ang": "3 Al at 2.575, 1 Al at 2.579", "move_off_the_site_ang": 0.0, "bader_charge_e": -1.8, "gap_on_a_mesh_that_misses_the_band_edges_eV": 2.16}}, {"height_ang": 12.25, "role": "the reference", "stands_at_eV": 0.0, "r2SCAN": {"without_the_guest": {"stacking": "cubic", "neighbours_ang": "4 Al at 2.369"}, "neighbours_ang": "3 Al at 2.574, 1 Al at 2.579", "move_off_the_site_ang": 0.0, "bader_charge_e": -1.8, "gap_on_a_mesh_that_misses_the_band_edges_eV": 2.15}}], "change_in_the_fault's_energy_for_each_percent_of_those_sites_mJ_per_m2": {"about": "It's an estimate for dilute guests spread at random, with no segregation. One part sums the energies on the 4 atomic planes of P nearest the fault, and is uncertain by about 0.2, from the reference alone. The other is from the fault's own stress, as each per cent changes the lattice by +0.122%, taken as alike along all axes.", "r2SCAN": -0.1, "its_parts": {"from_the_sites": -0.6, "from_the_lattice": 0.6}}, "relaxation_volume_at_the_reference_from_the_cell's_pressure_r2SCAN_ang3": 15.0, "clean_fault_r2SCAN": {"energy_mJ_per_m2": 22.9, "expansion_along_the_normal_ang": 0.022, "volume_for_each_site_ang3": 20.5}, "perfect_crystal_r2SCAN": {"space_group": "F-43m (216)", "unstrained_cell_to_which_the_indices_refer": {"a_ang": 5.472, "b_ang": 5.472, "c_ang": 5.472, "alpha": 90.0, "beta": 90.0, "gamma": 90.0}, "bulk_modulus_at_fixed_shape_and_sites_GPa": 91, "unstrained_gap_on_its_own_denser_mesh_eV": 1.92}, "structures_r2SCAN": {"about": "The atoms are those nearest the guest, in Å from it, with z along the fault's normal.", "cell_ang": [[11.608, -6.702, 0.0], [0.0, 13.404, 0.0], [0.0, 0.0, 25.297]], "at_a_height_of_-0.4_ang": ["Sb 0.000 0.000 0.000", "Al 2.101 1.213 0.875", "Al 0.001 -2.426 0.875", "Al -2.101 1.213 0.876", "Al 0.001 0.000 -2.584", "P -3.925 0.003 0.010", "P 1.966 3.398 0.009", "P -1.960 -3.401 0.010", "P -1.965 3.398 0.009", "P 3.927 0.003 0.010", "P 1.961 -3.402 0.009", "P 0.001 -2.269 -3.219", "P -1.965 1.135 -3.219", "P 1.966 1.135 -3.220", "P 1.963 1.134 3.231", "Al 0.000 -0.001 3.947", "P -0.001 -2.268 3.232", "P -1.964 1.133 3.232"], "at_the_reference": ["Sb 0.000 0.000 0.000", "Al -2.101 -1.214 0.860", "Al 0.001 2.426 0.860", "Al 2.102 -1.213 0.860", "Al 0.001 0.000 -2.579", "P 3.925 0.000 -0.002", "P -1.963 -3.399 -0.002", "P 1.963 -3.399 -0.002", "P -3.925 -0.001 -0.002", "P -1.962 3.399 -0.002", "P 1.962 3.400 -0.002", "P 0.000 -2.269 -3.210", "P 1.966 1.135 -3.211", "P -1.965 1.135 -3.211", "P -1.964 -1.134 3.213", "P 0.000 2.268 3.213", "P 1.965 -1.135 3.212"]}, "run_times": ["r²SCAN relaxation of the perfect crystal, in VASP (2 atoms): 87 s on 16 vCPUs (Intel Xeon).", "r²SCAN relaxation of a fault, with single points of it and of the perfect crystal, in VASP (16 atoms): 332 s on 32 vCPUs (AMD EPYC).", "a search of a guest's sites and forms on the learned potential PET-MAD (192 atoms): 120 s on 16 vCPUs (AMD EPYC).", "r²SCAN runs of the wide cell without a guest, in VASP, 2 runs (192 atoms): 510 to 2,170 s each on 32 vCPUs (AMD EPYC).", "r²SCAN relaxation and single point of a guest at one site, in VASP, 6 runs (192 atoms): 1,269 to 2,981 s each on 32 vCPUs (AMD EPYC, Intel Xeon).", "HSE06 single points on r²SCAN's structures, in VASP, 3 runs (192 atoms): 1,388 to 1,535 s each on 32 vCPUs (AMD EPYC).", "PBEsol search for the perfect crystal's volume, in VASP (2 atoms): 7 s on 16 vCPUs (Intel Xeon).", "PBEsol single points on r²SCAN's structures, in VASP, 3 runs (192 atoms): 202 to 272 s each on 32 vCPUs (AMD EPYC)."]}